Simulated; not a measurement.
{"formula": "Ra2CaSeO6", "space_group": "Fm-3m", "property": "effective masses", "method": {"name": "r²SCAN without spin–orbit coupling or phonons, as the bare bands' conductivity masses, averaged over each edge's carriers at 300 K", "program": "The DFT code and BoltzTraP2 26.3.1"}, "notes": ["The distance to the next band is the least at one k-point, among the states within 0.1 eV of the edge.", "The remaining notes are on the crystal's structure and ground state.", "Nearly all the compounds of Ra from which the hull is built are copies of like elements' compounds, so a missing competing phase is likelier than usual.", "The gap in r²SCAN is typically 20 to 30% too narrow, by our tests."], "caution": "Some of these results are doubtful; see the notes after them.", "values": {"electron_mass_mₑ": 0.5, "electron_density_of_states_mass_mₑ": 0.48, "effective_density_of_conduction_states_at_300_K_per_cm3": 8.4e+18, "conduction_bottom_at": "Γ", "distance_to_the_next_conduction_band_eV": 3.15, "hole_mass_mₑ": 3.1, "hole_density_of_states_mass_mₑ": 13, "effective_density_of_valence_states_at_300_K_per_cm3": 1.1e+21, "valence_top_at": "Γ", "distance_to_the_next_valence_band_eV": 0.0}, "structure": {"cell": {"a": 8.329}, "sites": [["Ra", "8c", 0.25, 0.25, 0.25], ["Ca", "4a", 0, 0, 0], ["Se", "4b", 0.5, 0.5, 0.5], ["O", "24e", 0.2802, 0, 0]], "relaxed_in": "r²SCAN", "starting_structure": "a guess, made by putting other elements into another crystal's structure, with its cell estimated from like compounds, by learned potentials and a fit to DFT's volumes"}, "ground_state": {"method": "r²SCAN", "program": "dft", "energy_above_hull_meV_per_atom": 0, "magnetic_order": "none"}, "notes_on_the_results": {"notes": ["Three bands meet at the valence top, to within 5 meV."], "on_the_method": {"known_error": "We have no test on bands as narrow as its holes', whose masses depend strongly on the functional, and whose real carriers often hop as small polarons, while in our tests the electrons' masses of 12 semiconductors were 8% off HSE06's."}}, "run_times": {"this_property": ["r²SCAN single point with band energies, 4 runs (10 atoms, 4×4×4 k-mesh): from 3 s (bands at 9 k-points) to 9 s (bands at 108 k-points) on 4 vCPUs, summing to 26 s.", "r²SCAN single point with band energies, 3 runs (10 atoms, 4×4×4 k-mesh): from 10 s (bands at 224 k-points) to 15 s (bands at 320 k-points) on 16 vCPUs (Intel Xeon), summing to 35 s.", "BoltzTraP2, band interpolation and Boltzmann transport (10 atoms, 7 bands, 337 irreducible k-points): 11 s on 4 vCPUs (AMD EPYC).", "Together these used 12 vCPU-minutes."]}}